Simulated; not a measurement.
{"property": "local vibrational modes of a defect", "host": "rock-salt MgO", "formula": "MgO", "defect": "N on a site of O paired with Sc on a site of Mg", "symbol": "N_O–Sc_Mg", "charge": "0", "space_group_of_the_host": "Fm-3m", "series": ["Local modes of N on a site of O paired with another defect, in rock-salt MgO", "Local modes of N_O–Sc_Mg in rock-salt MgO, by charge", "Local modes of N_O–Sc_Mg(0) across hosts"], "method": "Every value is calculated by DFT, and not measured, in the plane-wave PAW program VASP 6.6.1, and is in the meta-GGA r²SCAN unless it's under another method's name. The cell has 78 sites, on the lattice of r²SCAN in our DFT code, with one mean-value k-point, a cutoff of 500 eV and the PAW files Mg, N_GW_new, O_GW_new and Sc_sv_GW. Each run began with a rough one in PBEsol. The form and spin that it starts from were the lowest at this charge in HSE06, in a search of many sites, shapes and spins in our DFT code, on an earlier build, in which this charge is stable for some Fermi levels. That leaves out states whose carrier spreads into the host's bands. Such a search misses a lower form in about 4% of cases. r²SCAN relaxed that start, and moved the light atom (N#1) by ±0.02 Å along three axes. The other force constants began as the perfect supercell's in r²SCAN, with guessed springs for new bonds. Those that a local mode needs were then calculated, by further moves along it, until at least 95% of it lay along calculated moves. That analysis is by our own code. To compare methods, the screened hybrid HSE06 and the GGAs PBEsol and RPBE were each set to relax the defect in that cell, and to move it there along the highest of those modes, up to three (only the highest of a degenerate set), allowing for a small change in their shape. All keep that one lattice. Each method's own would change its values. There is no dispersion term, spin–orbit coupling, temperature or zero-point expansion of the lattice.", "lab_check": "For modes of heavier atoms, r²SCAN passed a check against 45 measured lines in semiconductors, with none in an oxide. It found no mode for one. Its harmonic values of the rest were 2.0% off on average and 9% at worst, and its changes between defects in one host were 8% off, with the right sign in 269 of the 270 that were over 3%. HSE06 was about 2% off, and PBEsol and RPBE 3 to 4% too low. Over both H and heavier atoms, 45 isotope shifts were 4.6% off. Most of the measured lines were read in abstracts, reviews and tables, and no mode in a gap of the host's bands was among them.", "known_error": "In 95 defects in oxides, nitrides and other crystals with wide gaps, a cell of about twice this size changed local modes by 0.5% on average and 2.6% at most, but for one that relaxed otherwise. A 2×2×2 k-mesh changed those of about 120 defects by 0.2% on average and 3% at most. Harder PAW files at 950 eV changed 115 defects' modes by 0.5% on average and 7% at most. Moving every atom changed three defects' by at most 0.2%. A mode near a band's edge can count as local in one cell and not in another, and one can be missed if it's weakly localised, above all in a gap, or if it lies mostly on a displaced neighbour. Under 1,000 cm⁻¹ HSE06's values, which come from its forces, are now and then rough. ", "definitions": "A local mode here lies outside the perfect crystal's phonon bands (over 1% above their top, or in a gap and 2.5% clear of them), and has at least 30% of its kinetic energy on the light atoms and their neighbours. The defect's other atoms may have modes of their own, which are given apart, and only where they were calculated and lie over 2% above the bands. The point group is that of the atoms within about 3 Å of the defect, to 0.05 Å. Modes that it makes degenerate are given as one, at their mean, since the cell's shape and its k-points can split them, and can lower the point group too. Wavenumbers are harmonic unless they're called anharmonic, and are for each element's commonest isotope. Whether a mode shows in infrared absorption or Raman scattering isn't calculated. A light atom's force constants and own wavenumbers are with every other atom held, along its three principal axes, and aren't lines of a spectrum. Its quartiles are those of the wavenumbers among which its kinetic energy along that axis is shared once all atoms move. Inside the host's bands these are rough, since they rest mostly on the perfect crystal's force constants, and are no sharp lines. A small v is a vacancy.", "structure_in_r²SCAN": {"shape": "One N lies on a 6-fold site of O, with 1 Sc at 2.00 Å and 5 Mg at 2.10 Å. One Sc lies on a 6-fold site of Mg, with 1 N at 2.00 Å and 5 O at 2.13 to 2.22 Å. Those two atoms are 2.00 Å apart.", "point_group": "C4v", "atoms_Å": {"N#1": "0.000 0.000 0.000", "Sc#2": "-1.998 0.000 0.000", "Mg#3": "2.097 -0.003 0.000", "Mg#4": "0.050 0.000 -2.100", "Mg#5": "0.050 -2.100 0.000", "Mg#6": "0.050 0.000 2.100", "Mg#7": "0.051 2.100 0.000"}, "largest_force_left_eV/Å": 0.003}, "electrons_in_r²SCAN": {"net_spin_μB": 0, "least_gap_within_one_spin_at_the_k_point_eV": 5.18, "energies_of_other_net_spins_above_it_unrelaxed_eV": {"2 μB": 5.46}}, "top_of_the_host's_phonon_bands_in_r²SCAN": "703 cm⁻¹, from the force constants of a perfect cell of 160 sites. Those lack the long-range field of the longest longitudinal optical waves, which may lie higher, or in a gap. Without that field a gap among the optical bands can also close, and a mode in it then isn't listed.", "local_modes": [{"r²SCAN_wavenumber_cm⁻¹": 753, "degeneracy": 1, "lies": "7% above the host's phonon bands", "motion": "It mainly stretches Sc#2–N#1.", "shares_of_its_kinetic_energy": {"N#1": 0.68, "Sc#2": 0.06}, "moves_for_a_longest_of_1": {"N#1": "1.00 0.00 0.00", "Sc#2": "-0.17 0.00 0.00", "Mg#3": "-0.07 0.00 0.00", "Mg#4": "-0.07 0.00 -0.02", "Mg#5": "-0.07 -0.02 0.00", "Mg#6": "-0.07 0.00 0.02", "Mg#7": "-0.07 0.01 0.00"}, "changes_of_bonds_with_those_moves": {"N#1–Sc#2": 1.17, "N#1–Mg#3": -1.07}, "direction_of_N#1's_move": "0° from a ⟨100⟩ direction", "isotopes_in_r²SCAN": [{"change": "¹⁵N in place of ¹⁴N at N#1", "wavenumber_cm⁻¹": 737, "shift_cm⁻¹": -16.7}], "by_method_cm⁻¹": {"r²SCAN": 753, "HSE06": 754, "PBEsol": 732, "RPBE": 743}, "methods'_range_as_%_of_their_mean": 2.9}], "light_atoms_in_r²SCAN": [{"atom": "N#1", "neighbours_Å": {"Sc#2": 1.998, "Mg#3": 2.097, "Mg#5": 2.1, "Mg#7": 2.101, "Mg#4": 2.101, "Mg#6": 2.101}, "principal_axes": [{"axis": "-1.00 0.00 0.00", "force_constant_eV/Å²": 23.7, "own_wavenumber_cm⁻¹": 678, "quartiles_cm⁻¹": [610, 750, 750]}, {"axis": "0.00 0.94 0.34", "force_constant_eV/Å²": 16.7, "own_wavenumber_cm⁻¹": 570, "quartiles_cm⁻¹": [510, 600, 610]}, {"axis": "0.00 -0.34 0.94", "force_constant_eV/Å²": 16.7, "own_wavenumber_cm⁻¹": 569, "quartiles_cm⁻¹": [490, 600, 610]}]}], "bonds_by_method_Å": {"N#1–Sc#2": {"r²SCAN": 1.998, "HSE06": 2.0, "PBEsol": 1.996, "RPBE": 1.998}}, "host_crystal": {"primitive_cell_Å": ["2.1019 -2.1019 0.0000", "-2.1019 0.0000 -2.1019", "2.1019 2.1019 0.0000"], "supercell_matrices": {"78 sites": [[-1, 3, 1], [1, 3, 4], [4, 3, 2]]}}, "run_times": ["r²SCAN relaxation, force constants and local modes, in VASP, in the small cell (78 atoms): 1,059 s on 16 vCPUs (AMD EPYC).", "HSE06 relaxation and displacements, in VASP, in the small cell (78 atoms): 737 s on 32 vCPUs (Intel Xeon).", "PBEsol relaxation and displacements, in VASP, in the small cell (78 atoms): 120 s on 16 vCPUs (AMD EPYC).", "RPBE relaxation and displacements, in VASP, in the small cell (78 atoms): 161 s on 16 vCPUs (AMD EPYC).", "r²SCAN single point at another spin, in VASP, in the small cell (78 atoms): 346 s on 16 vCPUs (AMD EPYC)."]}